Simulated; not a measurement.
{"material": "amorphous Al₅₇Si₂₆Y₁₇ oxide", "family": "silicate, aluminate and oxynitride glasses", "design": {"Al": 57, "Mg": 0, "Sr": 0, "La": 0, "Y": 17, "Sc": 0, "Ta": 0, "Ti": 0, "nitrogen": 0}, "nominal_atomic_percent": {"Al": 21.67, "Si": 9.89, "Y": 6.46, "O": 61.98}, "method": "One small cell of this glass, which a learned potential quenched from the melt. r²SCAN in the DFT code relaxed the atoms without spin, in a cell whose volume the potential had set, and HSE06 was run on the result. A gap lies between a cell's highest filled and lowest empty levels at Γ, so tail and defect states count. The formation energy is from the elements' crystals and O₂ and N₂ molecules, with no correction. The quench is many orders of magnitude faster than any real melt's, and the glass has no hydrogen or pores, so a deposited film may be denser or lighter. This composition may crystallise or unmix when it is really melted.", "check_against_measurements": "None of these values has been checked against measurements.", "atoms_in_the_cell": {"Al": 18, "O": 50, "Si": 7, "Y": 6}, "shows_crystalline_order": false, "formation_energy_ev_per_atom": -3.212, "r2scan_gap_ev": 4.721, "hse06_gap_ev": 5.784, "relaxation": {"converged": true, "steps": 6, "energy_change_ev": -0.07, "largest_force_left_ev_per_angstrom": 0.039}, "structure_from_the_learned_potential": {"cubic_cell_side_angstrom": 10.106, "positions_angstrom": {"Al": [[3.474, 8.115, 0.03], [2.609, 9.273, 2.747], [5.455, 9.992, 4.348], [5.396, 3.123, 8.257], [2.787, 2.849, 7.866], [5.605, 7.696, 2.591], [8.417, 9.275, 2.725], [9.693, 9.86, 5.327], [0.337, 1.65, 3.191], [0.767, 7.494, 4.841], [8.172, 2.248, 9.002], [4.887, 2.235, 2.357], [9.105, 7.576, 10.064], [4.224, 3.045, 5.063], [4.825, 8.25, 7.321], [5.726, 5.118, 3.564], [7.159, 0.425, 7.265], [1.597, 6.536, 1.197]], "O": [[1.584, 0.511, 2.961], [5.735, 3.973, 4.89], [2.427, 5.185, 2.011], [8.159, 2.923, 0.497], [2.317, 8.016, 4.024], [6.16, 4.666, 9.033], [5.641, 6.719, 7.502], [7.044, 2.432, 7.57], [2.947, 6.672, 6.013], [0.27, 8.155, 8.967], [6.741, 9.015, 3.293], [8.0, 5.423, 7.375], [8.817, 10.093, 6.808], [5.266, 1.643, 9.299], [4.642, 1.604, 4.012], [9.779, 2.377, 8.375], [3.59, 2.034, 1.244], [3.812, 3.72, 9.035], [7.856, 3.202, 3.044], [4.251, 2.796, 6.803], [5.98, 9.399, 7.915], [9.507, 8.605, 4.006], [3.364, 8.28, 8.325], [0.761, 5.845, 3.777], [4.109, 9.783, 0.27], [9.524, 3.825, 6.136], [9.553, 1.377, 4.687], [0.608, 3.402, 2.927], [8.929, 0.944, 2.249], [6.757, 6.198, 2.586], [0.025, 6.488, 6.19], [4.586, 8.689, 5.558], [8.135, 5.34, 4.722], [4.367, 9.154, 3.061], [1.516, 2.033, 6.71], [5.122, 3.996, 2.308], [6.584, 0.69, 5.524], [4.961, 7.425, 0.89], [2.55, 1.335, 8.932], [0.933, 8.969, 6.085], [7.576, 7.033, 9.346], [7.92, 0.537, 9.091], [2.836, 3.912, 4.375], [2.196, 8.215, 1.367], [8.325, 8.658, 1.112], [4.671, 6.621, 3.861], [2.643, 6.382, 9.863], [6.361, 1.352, 1.798], [1.494, 4.282, 7.773], [9.962, 6.368, 0.995]], "Si": [[7.805, 2.113, 1.84], [1.741, 4.535, 3.369], [8.94, 5.406, 6.087], [3.656, 7.49, 4.843], [3.819, 1.238, 9.967], [6.816, 6.012, 8.326], [0.458, 3.161, 7.196]], "Y": [[7.614, 2.689, 5.225], [4.338, 5.033, 0.503], [6.411, 9.525, 10.097], [8.806, 5.238, 2.647], [0.65, 0.047, 8.024], [1.733, 6.678, 7.811]]}}, "structure_relaxed_by_dft": {"cubic_cell_side_angstrom": 10.106, "positions_angstrom": {"Al": [[3.483, 8.11, 0.049], [2.615, 9.27, 2.762], [5.453, 10.002, 4.339], [5.386, 3.112, 8.238], [2.773, 2.846, 7.859], [5.61, 7.695, 2.596], [8.424, 9.273, 2.709], [9.699, 9.875, 5.325], [0.34, 1.652, 3.186], [0.742, 7.508, 4.831], [8.146, 2.274, 9.004], [4.877, 2.243, 2.347], [9.117, 7.563, 10.072], [4.216, 3.05, 5.061], [4.828, 8.236, 7.337], [5.728, 5.114, 3.57], [7.16, 0.419, 7.267], [1.603, 6.533, 1.203]], "O": [[1.588, 0.512, 2.967], [5.725, 3.995, 4.92], [2.429, 5.182, 2.024], [8.16, 2.945, 0.51], [2.325, 8.015, 4.058], [6.192, 4.627, 9.026], [5.649, 6.715, 7.555], [7.029, 2.425, 7.558], [3.011, 6.631, 6.05], [0.282, 8.139, 8.97], [6.752, 9.016, 3.293], [7.996, 5.415, 7.336], [8.821, 10.103, 6.805], [5.257, 1.643, 9.298], [4.649, 1.621, 4.001], [9.742, 2.412, 8.357], [3.586, 2.054, 1.227], [3.815, 3.75, 8.99], [7.817, 3.189, 3.049], [4.233, 2.75, 6.792], [5.989, 9.389, 7.924], [9.521, 8.63, 3.995], [3.365, 8.26, 8.338], [0.742, 5.848, 3.782], [4.099, 9.789, 0.264], [9.542, 3.839, 6.113], [9.536, 1.381, 4.669], [0.583, 3.415, 2.935], [8.923, 0.948, 2.233], [6.761, 6.19, 2.584], [0.029, 6.511, 6.195], [4.603, 8.674, 5.566], [8.152, 5.347, 4.697], [4.372, 9.173, 3.054], [1.497, 2.04, 6.717], [5.109, 4.001, 2.314], [6.592, 0.69, 5.516], [4.981, 7.432, 0.888], [2.546, 1.349, 8.933], [0.928, 8.974, 6.086], [7.616, 6.969, 9.36], [7.927, 0.553, 9.09], [2.816, 3.907, 4.373], [2.211, 8.207, 1.391], [8.322, 8.667, 1.096], [4.667, 6.624, 3.855], [2.654, 6.383, 9.875], [6.355, 1.357, 1.764], [1.488, 4.286, 7.78], [9.967, 6.365, 1.016]], "Si": [[7.796, 2.112, 1.837], [1.725, 4.54, 3.371], [8.96, 5.417, 6.06], [3.664, 7.472, 4.868], [3.808, 1.235, 9.963], [6.838, 5.981, 8.337], [0.454, 3.173, 7.195]], "Y": [[7.613, 2.695, 5.233], [4.334, 5.021, 0.488], [6.393, 9.564, 10.098], [8.811, 5.201, 2.63], [0.605, 0.026, 8.035], [1.762, 6.672, 7.825]]}}, "run_times": ["a learned potential's quench at 7 K/ps in LAMMPS, 4 melts to a run, 4 runs (397 to 400 atoms): 4,250 to 4,301 s each on 4 vCPUs (AMD EPYC).", "a learned potential's quench of 6 small cells in LAMMPS (79 atoms): 260 s on 4 vCPUs (AMD EPYC).", "r²SCAN relaxation, 6 runs (79 to 81 atoms): 23 to 72 s each on 16 vCPUs (AMD EPYC, Intel Xeon).", "r²SCAN single point, 6 runs (79 to 81 atoms): 7 to 19 s each on 16 vCPUs (AMD EPYC, Intel Xeon).", "HSE06 single point, 6 runs (79 to 81 atoms): 12 to 44 s each on 16 vCPUs (AMD EPYC, Intel Xeon)."]}